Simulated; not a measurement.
{"formula": "SrGa2P2", "space_group": "P6_3/mmc", "property": "effective masses", "method": {"name": "r²SCAN without spin–orbit coupling or phonons, as the bare bands' conductivity masses, averaged over each edge's carriers at 300 K", "program": "The DFT code and BoltzTraP2 26.3.1"}, "notes": ["A carrier's mass is the harmonic mean over directions.", "The distance to the next band is the least at one k-point, among the states within 0.1 eV of the edge."], "caution": "Some of these results are doubtful; see the notes after them.", "structure": {"cell": {"a": 3.909, "c": 16.894}, "sites": [["Sr", "2a", 0, 0, 0], ["Ga", "4f", "1/3", "2/3", 0.1776], ["P", "4f", "1/3", "2/3", 0.6213]], "relaxed_in": "r²SCAN", "starting_structure": "a guess, made by putting other elements into another crystal's structure, and relaxing or resizing it with learned potentials"}, "values": {"electron_mass_mₑ": 0.34, "electron_masses_by_direction_mₑ": {"in the ab plane": 0.25, "along c": 1.5}, "electron_density_of_states_mass_mₑ": 1.2, "effective_density_of_conduction_states_at_300_K_per_cm3": 3.5e+19, "conduction_bottom_at": "M", "distance_to_the_next_conduction_band_eV": 0.0, "hole_mass_mₑ": 0.18, "hole_masses_by_direction_mₑ": {"in the ab plane": 0.39, "along c": 0.088}, "hole_density_of_states_mass_mₑ": 0.22, "effective_density_of_valence_states_at_300_K_per_cm3": 2.6e+18, "valence_top_at": "Γ", "distance_to_the_next_valence_band_eV": 1.35}, "ground_state": {"method": "r²SCAN", "program": "dft", "energy_above_hull_meV_per_atom": 12, "magnetic_order": "none"}, "notes_on_the_results": {"notes": ["The gap of these bands, 0.38 eV, is well under HSE06's with spin–orbit coupling, 0.65, so a light band's mass is probably too light.", "The remaining notes are on the crystal's structure and ground state.", "The crystal lies 12 meV per atom above another structure of this formula, one built by analogy with a form of SrGa₂As₂, in space group P2/m.", "In r²SCAN, a gap as narrow as this crystal's is often half the real one, or less."], "on_the_method": {"known_error": "These bands' gap is far from HSE06's, which our tests don't cover, and a light band's mass can then be off by a factor of two or more."}}, "run_times": {"this_property": ["r²SCAN single point with band energies (10 atoms, 128 k-points, bands at 32 k-points): 20 s on 4 vCPUs (Intel Xeon).", "r²SCAN single point with band energies, 5 runs (10 atoms, 128 k-points): from 10 s (bands at 104 k-points) to 17 s (bands at 320 k-points) on 16 vCPUs (Intel Xeon), summing to 64 s.", "BoltzTraP2, band interpolation and Boltzmann transport (10 atoms, 4 bands, 407 irreducible k-points): 31 s on 4 vCPUs (AMD EPYC).", "Together these used 20 vCPU-minutes."]}}